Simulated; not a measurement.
{"series": "Pairs of N on a site of C with a defect on a site of Si in 3C-SiC, at the charge +1", "what_changes": "the partner", "about": "These values are gathered from the members' own records, and the series may have further members that aren't given here. A pair of members is compared in the methods that have both. The methods disagree on it if two put it in opposite orders, each by more than any stated margin, and it's otherwise too close to tell if one is within that margin. Signs are counted likewise. A percentage is null where the mean size is within the margin. Agreement between methods doesn't show that they're right.", "quantities": [{"quantity": "the relaxation volume with the Fermi level tied to the conduction band's edge, in Å³", "methods_and_checks": ["Plane-wave PAW DFT, from supercells' stresses, with each method on its own lattice. Against measurements, and as a share of their mean size, HSE06 missed the volumes of 12 dopants in Si, Ge, GaAs and diamond by 20% on average, the pressure shifts of 16 levels in Si, Ge, GaAs and InP by 19%, and the traceless dipoles of 6 defects in Si and diamond by 26%, with every clear sign right. Most of those levels' shifts are largely the band's own. No other host was checked, and so no oxide or nitride."], "members": [{"member": "C on a site of Si", "HSE06": -9.4, "DD-r²SCAN": -9.2, "r²SCAN": -9.2}, {"member": "a vacancy of Si", "HSE06": 0.3, "DD-r²SCAN": 0.3, "r²SCAN": 0.0}], "agreement": {"margin": 0.7, "all methods": {"on_each_member's_sign": {"agree": 1, "disagree": 0, "too_close_to_tell": 1}, "on_each_pair's_order": {"agree": 1, "disagree": 0}}, "DD-r²SCAN against HSE06": {"on_each_member's_sign": {"agree": 1, "disagree": 0, "too_close_to_tell": 1}, "on_each_pair's_order": {"agree": 1, "disagree": 0}, "mean_difference": 0.1, "mean_absolute_difference_as_percent_of_the_mean_size": 2.1, "mean_absolute_difference_in_changes_between_members_as_percent_of_their_mean_size": 2.1}, "r²SCAN against HSE06": {"on_each_member's_sign": {"agree": 1, "disagree": 0, "too_close_to_tell": 1}, "on_each_pair's_order": {"agree": 1, "disagree": 0}, "mean_difference": -0.05, "mean_absolute_difference_as_percent_of_the_mean_size": 5.2, "mean_absolute_difference_in_changes_between_members_as_percent_of_their_mean_size": 5.2}}}]}